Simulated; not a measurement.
{"series": "Adsorption of O3 on H-ended (100) faces", "what_changes": "the semiconductor", "about": "These values are gathered from the members' own records, and the series may have further members that aren't given here. A pair of members is compared in the methods that have both. The methods disagree on it if two put it in opposite orders, each by more than any stated margin, and it's otherwise too close to tell if one is within that margin. Signs are counted likewise. A percentage is null where the mean size is within the margin. Agreement between methods doesn't show that they're right.", "quantities": [{"quantity": "adsorption energy, in eV", "methods_and_checks": ["Plane-wave PAW DFT, with one adsorbate in a periodic slab's cell. A learned potential proposed the poses, r²SCAN+rVV10 relaxed the best, and the other functionals took its lowest structure, which they relaxed again on metals and left as it was elsewhere, so another form may be lower in them. Each value is for the lowest structure found in which the adsorbate stays whole, counted from the clean slab and the free adsorbate, and is negative for binding. A member that reacted in every start, or in effect in its lowest structure, is missing. Reactions weren't searched for and no barrier was calculated, so a member with no remark on a lower product may be only metastable too. Members can also differ in their cell, as each one's coverage shows, and unlike surfaces in their slab's thickness and in how fully they're ended."], "members": [{"member": "diamond(100)-(2×1), with one H on each dimer atom", "note": "1.0 per nm²; no bond to the surface; its class is unchecked against measurements; its own record has a doubt", "r²SCAN+rVV10": -0.43, "rev-vdW-DF2": -0.41, "RPBE-D3": -0.4, "HSE06-D3": -0.14}, {"member": "Si₀.₅Ge₀.₅(100)-(2×1), with one H on each dimer atom", "note": "0.8 per nm²; O bonded to the surface's Si at 1.70 Å, with 1 Ge–Si bond of the slab opened, in effect an addition, in which a Ge–Si bond has opened and an H of the slab has moved to another atom; the search also met a lower product of a reaction, at -7.62 eV in r²SCAN+rVV10; its class is unchecked against measurements", "r²SCAN+rVV10": -3.12, "rev-vdW-DF2": -2.77, "RPBE-D3": -2.45, "HSE06-D3": -3.12, "ωB97M-V": -3.55}, {"member": "Ge(100)-(2×1), with one H on each dimer atom", "note": "0.8 per nm²; O bonded to the surface's Ge at 1.84 Å, with 1 Ge–Ge bond of the slab opened, in effect an addition, in which a Ge–Ge bond has opened and an H of the slab has moved to another atom; the search also met a lower product of a reaction, at -2.84 eV in r²SCAN+rVV10; its class is unchecked against measurements", "r²SCAN+rVV10": -2.09, "rev-vdW-DF2": -1.8, "RPBE-D3": -1.53, "HSE06-D3": -2.08, "ωB97M-V": -2.45}, {"member": "GaAs(100)-(2×2), ending in As dimers with one H each", "note": "0.8 per nm²; O bonded to the surface's As at 1.88 Å, with 2 As–Ga bonds of the slab opened, reaching below the outermost atoms; the search also met a lower product of a reaction, at -4.66 eV in r²SCAN+rVV10; its class is unchecked against measurements", "r²SCAN+rVV10": -2.43, "rev-vdW-DF2": -2.27, "RPBE-D3": -1.9, "HSE06-D3": -2.21, "ωB97M-V": -2.7}, {"member": "InP(100)-(2×2), ending in P dimers with one H each", "note": "0.7 per nm²; O bonded to the surface's P at 1.64 Å, with 1 In–P bond of the slab opened, reaching below the outermost atoms; the search also met a lower product of a reaction, at -9.88 eV in r²SCAN+rVV10; its class is unchecked against measurements", "r²SCAN+rVV10": -2.9, "rev-vdW-DF2": -2.61, "RPBE-D3": -2.22, "HSE06-D3": -2.65, "ωB97M-V": -3.02}], "agreement": {"margin": 0.05, "all methods": {"on_each_member's_sign": {"agree": 5, "disagree": 0}, "on_each_pair's_order": {"agree": 10, "disagree": 0}}, "rev-vdW-DF2 against r²SCAN+rVV10": {"on_each_member's_sign": {"agree": 5, "disagree": 0}, "on_each_pair's_order": {"agree": 10, "disagree": 0}, "mean_difference": 0.222, "mean_absolute_difference_as_percent_of_the_mean_size": 10.1, "mean_absolute_difference_in_changes_between_members_as_percent_of_their_mean_size": 12.8}, "RPBE-D3 against r²SCAN+rVV10": {"on_each_member's_sign": {"agree": 5, "disagree": 0}, "on_each_pair's_order": {"agree": 10, "disagree": 0}, "mean_difference": 0.494, "mean_absolute_difference_as_percent_of_the_mean_size": 22.5, "mean_absolute_difference_in_changes_between_members_as_percent_of_their_mean_size": 23.3}, "HSE06-D3 against r²SCAN+rVV10": {"on_each_member's_sign": {"agree": 5, "disagree": 0}, "on_each_pair's_order": {"agree": 10, "disagree": 0}, "mean_difference": 0.154, "mean_absolute_difference_as_percent_of_the_mean_size": 7.0, "mean_absolute_difference_in_changes_between_members_as_percent_of_their_mean_size": 13.2}, "ωB97M-V against r²SCAN+rVV10": {"on_each_member's_sign": {"agree": 4, "disagree": 0}, "on_each_pair's_order": {"agree": 6, "disagree": 0}, "mean_difference": -0.295, "mean_absolute_difference_as_percent_of_the_mean_size": 11.2, "mean_absolute_difference_in_changes_between_members_as_percent_of_their_mean_size": 28.7}}}]}